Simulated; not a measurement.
{"formula": "Sr3Gd4O9", "space_group": "R3", "property": "surface energy and band edges", "of": {"face": "(0 1 -1 5)", "terminations": ["half a plane of GdO, with O at 0.13 Å beneath it as cut", "half a plane of GdO, with GdO2 at 0.71 Å beneath it as cut"]}, "method": {"name": "r²SCAN on a slab", "program": "dft"}, "notes": ["The cut leaves half of one plane on each side, and a face that ends in a whole plane can have very different values.", "The cut breaks 8.9 Sr–O (2.45 to 2.91 Å) and 8.2 Gd–O (2.22 to 2.38 Å) bonds per nm², for the two new faces together.", "The slab's two sides differ, so its energy and stress are their means, and any pair of numbers is in the order of the terminations.", "The slab is bare and stoichiometric. A learned potential (PET-OMat, with Tb for Gd) chose its cut.", "The remaining notes are on the crystal's structure and ground state.", "The gap in r²SCAN is typically 20 to 30% too narrow, by our tests.", "r²SCAN can choose the wrong magnetic order, or give one to a crystal that really has none."], "caution": "Some of these results are doubtful; see the notes after them.", "structure": {"cell": {"a": 6.008, "c": 25.688}, "sites": [["Sr", "3a", 0, 0, 0], ["Sr", "3a", 0, 0, 0.1771], ["Sr", "3a", 0, 0, 0.5693], ["Gd", "3a", 0, 0, 0.3076], ["Gd", "3a", 0, 0, 0.4333], ["Gd", "3a", 0, 0, 0.7433], ["Gd", "3a", 0, 0, 0.8717], ["O", "9b", 0.0201, 0.6239, 0.0361], ["O", "9b", 0.0665, 0.3369, 0.9226], ["O", "9b", 0.0713, 0.732, 0.4825]], "relaxed_in": "r²SCAN", "starting_structure": "a guess, made by putting other elements into a known structure and scaling its cell", "slab": {"atoms": 160, "thickness_A": 18.3, "surface_cell": {"a": 6.01, "b": 24.37, "gamma": 90.0}}}, "values": {"mean_surface_energy_J_per_m2": null, "ionisation_energy_eV": null, "electron_affinity_eV": null}, "ground_state": {"method": "r²SCAN", "program": "dft", "energy_above_hull_meV_per_atom": 75, "magnetic_order": "ferrimagnetic", "kind_of_order_is_decided_in_this_method": false}, "notes_on_the_results": {"notes": ["Those differ slightly, which adds to the error of any difference between the runs, and can by itself fail a check.", "As cut, the slab has an electric field inside, from a polar cut or from charge that passes between its sides, and it wasn't relaxed. Another termination of this face needn't have one. Such a field tilts a slab's levels, and makes its energy depend on its thickness. So its figures are unreliable, and none is given as a value.", "The remaining notes are on the crystal's structure and ground state.", "The magnetic order is undecided, since the lowest states are too close to rank with confidence. Its opposed Gd moments are equal, as in an antiferromagnet, and it counts as ferrimagnetic only because no symmetry relates their sites."], "on_the_method": {"known_error": "None applies, since it gives no value."}}, "run_times": {"this_property": ["The learned potential PET-OMat, first guess at the structure, which DFT may not use (16 atoms): 12 s on 4 vCPUs (AMD EPYC).", "The learned potential PET-OMat, screening and relaxations of candidate slabs, 6 runs (at most 96 atoms): from 81 s (1 face) to 8.1 min (16 faces) on 16 vCPUs, summing to 23 min.", "r²SCAN single point, 22 runs (spin-polarised): from 33 s (48 atoms, 8 k-points, cell with vacuum) to 18 min (80 atoms, 45 k-points, cell with vacuum) on 16 vCPUs (AMD EPYC), summing to 2.2 h.", "r²SCAN single point, 6 runs (16 atoms, spin-polarised): from 49 s (48 k-points) to 62 s (56 k-points) on 4 vCPUs (AMD EPYC), summing to 5.8 min.", "r²SCAN single point, 3 runs (27 k-points, spin-polarised, cell with vacuum): from 14 min (128 atoms) to 30 min (160 atoms) on 32 vCPUs (Intel Xeon), summing to 64 min.", "r²SCAN single point, 2 runs (48 atoms, spin-polarised, cell with vacuum): 4.0 min (16 k-points) and 17 min (81 k-points) on 16 vCPUs (AMD EPYC).", "r²SCAN relaxation in a fixed cell, 3 runs (spin-polarised, cell with vacuum): from 2.1 min (48 atoms, 6 k-points, 10 steps) to 10 min (80 atoms, 24 k-points, 5 steps) on 16 vCPUs (AMD EPYC), summing to 17 min.", "r²SCAN single point with band energies (80 atoms, 45 k-points, bands at 17 k-points, spin-polarised, cell with vacuum): 19 min on 16 vCPUs (AMD EPYC).", "r²SCAN single point with band energies, 2 runs (16 atoms, bands at 1 k-point, spin-polarised): 20 s (32 k-points) and 21 s (25 k-points) on 4 vCPUs (AMD EPYC).", "HSE06 single point with band energies (16 atoms, 25 k-points, bands at 1 k-point, spin-polarised): 46 s on 16 vCPUs (AMD EPYC).", "HSE06 single point (48 atoms, 8 k-points, spin-polarised, cell with vacuum): 11 min on 16 vCPUs (Intel Xeon).", "Together these used 95 vCPU-hours.", "These runs were for 9 cuts of its faces together."]}}